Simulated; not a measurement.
{"material": "ZrO2 with Ge on 12.5% of the cation sites, as a (001) film at -2% biaxial strain", "wanted": "its permittivity, stiffness and piezoelectric constants", "method": "Plane-wave PAW r²SCAN+rVV10 relaxations, in a cell of 96 sites, from starts that the learned potential PET-MAD proposed.", "no_result": "No stress-free polar phase was found for this composition, so there was no plane from which to strain a film.", "run_times": ["one phase's search with PET-MAD, and its r²SCAN+rVV10 relaxations, 3 runs (96 atoms): 393 to 583 s each on 4 vCPUs (AMD EPYC).", "one phase's search with PET-MAD, and its r²SCAN+rVV10 relaxations, 3 runs (96 atoms): 311 to 517 s each on 8 vCPUs (AMD EPYC)."]}